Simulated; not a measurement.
{"property": "local vibrational modes of a defect", "host": "β-Si₃N₄", "formula": "Si3N4", "defect": "B on a site of Si paired with a vacancy of N", "symbol": "B_Si–v_N", "charge": "0", "space_group_of_the_host": "P6_3/m", "series": ["Local modes of B on a site of Si paired with another defect, in β-Si₃N₄", "Local modes of B_Si–v_N in β-Si₃N₄, by charge", "Local modes of B_Si–v_N(0) across hosts"], "method": "Every value is calculated by DFT, and not measured, in the plane-wave PAW program VASP 6.6.1, and is in the meta-GGA r²SCAN unless it's under another method's name. The cell has 84 sites, on the lattice of r²SCAN in our DFT code, with one mean-value k-point, a cutoff of 500 eV and the PAW files B_GW, N_GW_new and Si. Each run began with a rough one in PBEsol. The form and spin that it starts from were the lowest at this charge in HSE06, in a search of many sites, shapes and spins in our DFT code, on an earlier build, in which this charge is stable for some Fermi levels. That leaves out states whose carrier spreads into the host's bands. Such a search misses a lower form in about 4% of cases. r²SCAN relaxed that start, and moved the light atom (B#1) by ±0.02 Å along three axes. The other force constants began as the perfect supercell's in r²SCAN, with guessed springs for new bonds. Those that a local mode needs were then calculated, by further moves along it, until at least 95% of it lay along calculated moves. That analysis is by our own code. To compare methods, the screened hybrid HSE06 and the GGAs PBEsol and RPBE were each set to relax the defect in that cell, and to move it there along the highest of those modes, up to three (only the highest of a degenerate set), allowing for a small change in their shape. All keep that one lattice. Each method's own would change its values. There is no dispersion term, spin–orbit coupling, temperature or zero-point expansion of the lattice.", "lab_check": "For modes of heavier atoms, r²SCAN passed a check against 45 measured lines in semiconductors, with none in an oxide. It found no mode for one. Its harmonic values of the rest were 2.0% off on average and 9% at worst, and its changes between defects in one host were 8% off, with the right sign in 269 of the 270 that were over 3%. HSE06 was about 2% off, and PBEsol and RPBE 3 to 4% too low. Over both H and heavier atoms, 45 isotope shifts were 4.6% off. Most of the measured lines were read in abstracts, reviews and tables, and no mode in a gap of the host's bands was among them.", "known_error": "In 95 defects in oxides, nitrides and other crystals with wide gaps, a cell of about twice this size changed local modes by 0.5% on average and 2.6% at most, but for one that relaxed otherwise. A 2×2×2 k-mesh changed those of about 120 defects by 0.2% on average and 3% at most. Harder PAW files at 950 eV changed 115 defects' modes by 0.5% on average and 7% at most. Moving every atom changed three defects' by at most 0.2%. A mode near a band's edge can count as local in one cell and not in another, and one can be missed if it's weakly localised, above all in a gap, or if it lies mostly on a displaced neighbour. Under 1,000 cm⁻¹ HSE06's values, which come from its forces, are now and then rough. ", "definitions": "A local mode here lies outside the perfect crystal's phonon bands (over 1% above their top, or in a gap and 2.5% clear of them), and has at least 30% of its kinetic energy on the light atoms and their neighbours. The defect's other atoms may have modes of their own, which are given apart, and only where they were calculated and lie over 2% above the bands. The point group is that of the atoms within about 3 Å of the defect, to 0.05 Å. Modes that it makes degenerate are given as one, at their mean, since the cell's shape and its k-points can split them, and can lower the point group too. Wavenumbers are harmonic unless they're called anharmonic, and are for each element's commonest isotope. Whether a mode shows in infrared absorption or Raman scattering isn't calculated. A light atom's force constants and own wavenumbers are with every other atom held, along its three principal axes, and aren't lines of a spectrum. Its quartiles are those of the wavenumbers among which its kinetic energy along that axis is shared once all atoms move. Inside the host's bands these are rough, since they rest mostly on the perfect crystal's force constants, and are no sharp lines. A small v is a vacancy.", "structure_in_r²SCAN": {"shape": "One B lies 0.65 Å from a 4-fold site of Si, with 3 N at 1.47 to 1.50 Å. A 3-fold site of N is empty, 2.37 Å from the B.", "point_group": "Cs", "atoms_Å": {"B#1": "0.000 0.000 0.000", "N#2": "1.462 -0.114 -0.002", "N#3": "-0.722 0.025 1.319", "N#4": "-0.726 0.019 -1.316"}, "largest_force_left_eV/Å": 0.005}, "electrons_in_r²SCAN": {"net_spin_μB": 0, "least_gap_within_one_spin_at_the_k_point_eV": 4.56, "energies_of_other_net_spins_above_it_unrelaxed_eV": {"2 μB": 3.89}}, "top_of_the_host's_phonon_bands_in_r²SCAN": "1121 cm⁻¹, from the force constants of a perfect cell of 168 sites. Those lack the long-range field of the longest longitudinal optical waves, which may lie higher, or in a gap. Without that field a gap among the optical bands can also close, and a mode in it then isn't listed.", "local_modes": [{"r²SCAN_wavenumber_cm⁻¹": 1171, "degeneracy": 1, "lies": "4% above the host's phonon bands, but so near them that the longest longitudinal optical waves, which the cell lacks, may reach it", "motion": "It mainly stretches N#2–B#1.", "shares_of_its_kinetic_energy": {"B#1": 0.5, "N#2": 0.27, "N#3": 0.03, "N#4": 0.02}, "moves_for_a_longest_of_1": {"B#1": "-1.00 0.01 0.03", "N#2": "0.64 -0.10 -0.01", "N#3": "0.20 0.05 -0.04", "N#4": "0.19 0.05 0.01"}, "changes_of_bonds_with_those_moves": {"B#1–N#2": 1.64, "B#1–N#4": -0.56, "B#1–N#3": -0.64}, "direction_of_B#1's_move": "88° from the c axis", "isotopes_in_r²SCAN": [{"change": "¹⁰B in place of ¹¹B at B#1", "wavenumber_cm⁻¹": 1201, "shift_cm⁻¹": 29.9}, {"change": "¹⁵N in place of ¹⁴N at N#2", "wavenumber_cm⁻¹": 1161, "shift_cm⁻¹": -9.8}], "by_method_cm⁻¹": {"r²SCAN": 1171, "HSE06": 1189, "PBEsol": 1173, "RPBE": 1176}, "methods'_range_as_%_of_their_mean": 1.6}], "light_atoms_in_r²SCAN": [{"atom": "B#1", "neighbours_Å": {"N#2": 1.467, "N#4": 1.503, "N#3": 1.504}, "principal_axes": [{"axis": "-1.00 0.00 0.00", "force_constant_eV/Å²": 38.0, "own_wavenumber_cm⁻¹": 969, "quartiles_cm⁻¹": [730, 1080, 1170]}, {"axis": "0.00 0.00 1.00", "force_constant_eV/Å²": 33.4, "own_wavenumber_cm⁻¹": 909, "quartiles_cm⁻¹": [720, 970, 1110]}, {"axis": "0.00 1.00 0.00", "force_constant_eV/Å²": 14.1, "own_wavenumber_cm⁻¹": 590, "quartiles_cm⁻¹": [470, 650, 650]}]}], "bonds_by_method_Å": {"mean from B#1 to N#2, N#4 and N#3": {"r²SCAN": 1.491, "HSE06": 1.489, "PBEsol": 1.487, "RPBE": 1.488}}, "host_crystal": {"primitive_cell_Å": ["0.0000 0.0000 -2.9061", "3.8027 -6.5865 0.0000", "-7.6055 0.0000 0.0000"], "supercell_matrices": {"84 sites": [[2, 1, 0], [2, -1, -1], [-2, 0, -1]]}}, "run_times": ["r²SCAN relaxation, force constants and local modes, in VASP, in the small cell (83 atoms): 2,616 s on 16 vCPUs (AMD EPYC).", "HSE06 relaxation and displacements, in VASP, in the small cell (83 atoms): 1,379 s on 16 vCPUs (AMD EPYC).", "PBEsol relaxation and displacements, in VASP, in the small cell (83 atoms): 204 s on 16 vCPUs (AMD EPYC).", "RPBE relaxation and displacements, in VASP, in the small cell (83 atoms): 230 s on 16 vCPUs (Intel Xeon).", "r²SCAN single point at another spin, in VASP, in the small cell (83 atoms): 75 s on 16 vCPUs (AMD EPYC)."]}